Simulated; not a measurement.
{"reaction": "CrO2Cl2 + HCl → CrO(OH)Cl3", "what": "Addition in the gas: the H–Cl bond of HCl adds across Cr=O, with Cl going to Cr.", "about": "One reaction of two uncharged molecules in the gas. The first is a precursor for atomic layer or chemical vapour deposition, a fragment of one or the product of its earlier exchanges, and the other a co-reactant, etchant, by-product or radical that it may meet. Such reactions run where doses overlap, and are only analogues of those on a surface. The reaction was listed by rule, so the same pair may react faster in another way, and its molecules may never have been made. Each is taken as a monomer, though some, such as BH3 and many of Al's, dimerise. Formulas show which atoms are joined, and no multiple bonds.", "method": {"program": "PySCF 2.15.1, in Gaussian basis sets with density fitting. Elements beyond Kr have scalar-relativistic core potentials, and lighter ones no relativity.", "search": "The learned potential OrbMol-v2 searched each molecule's shapes, conformers and spins. It sought the path from random guesses with the bonds half made, and by drawing the free molecules together, and followed each saddle down on both sides. Isomers of one complex are taken to interconvert freely.", "structures": "The lowest few forms of each molecule and the lowest path's saddles were relaxed in ωB97X-D3(BJ), in def2-TZVP with def2-SVP on C and H. So were that path's intermediates, and the reactants' complex and the deepest one where the potential binds them by over 34 kJ/mol, in one whole spin. That functional also gave the harmonic vibrations (by finite differences), the dipoles, the Mayer bond orders and the Hirshfeld charges, whose free atoms are spherical, spin-restricted Hartree–Fock ones.", "energies": "Single points on those structures in def2-TZVPD, with no counterpoise correction. ωB97M-V is the main method, and each molecule has the spin that is lowest in it. Open shells are unrestricted, and so is a singlet saddle, pair's complex or molecule with a partly filled d shell, where ωB97X-D3(BJ) finds that lower. Those states were tested for stability only in that functional, from which the others start. The d⁰ molecules of Cr, Ru and Os were tested too, unless a doubt says otherwise, but are taken as open shells only where all four functionals prefer that by 8 kJ/mol or more, since exact exchange favours it. Other singlet molecules are restricted and untested. r²SCAN has no exact exchange, and usually puts barriers too low. Spin–orbit coupling is left out, but for the levels of free O, OH and halogen atoms, which are from separate first-order PBE0 runs in our DFT code.", "CCSD(T)": "On restricted Hartree–Fock orbitals with a frozen core, in def2-TZVPP, plus MP2's change on going to def2-QZVPP. It isn't extrapolated to a complete basis. Transition metals' outer s and p shells, and the d shells of Ga to Br and In to I, are correlated in these valence bases with no counterpoise correction, which overbinds their saddles and complexes (by up to 26 kJ/mol, or 39%, in a few tests in MP2).", "thermal_terms": "Ideal gases at 1 bar, of rigid rotors with unscaled harmonic vibrations, each in one conformer. The entropy of modes under about 100 cm⁻¹ is damped by Grimme's formula. All the methods share these terms."}, "known_errors": ["Against measurements on small molecules, ωB97M-V missed three of our five marks. Its reaction enthalpies are off by 7 kJ/mol on average (8%) in 27 cases with no transition metal, which passed, and by 20 (24%) in 14 with one, which missed. Its 16 rates of abstraction are off threefold on average, which passed. Its 12 other rates are off twentyfold, and their changes between like cases by 106%, which missed. The worst are its only two of transition metals: Ti(NMe2)4 with NH3 is ten million times too slow, for no known reason, and Fe(CO)4 with H2, which changes spin, 20,000 times too fast. Its 20 activation energies are off by 7 kJ/mol (42%), which missed. In that order CCSD(T), which lacks that Ti case, is off by 6%, 16%, elevenfold, eightfold and 21%. Four more cases have no calculated rate. Nearly all the rates are of silanes and germanes, and none is of Mo, W, Ru, Rh or Ir, nor of an exchange between centres, a silylation, an addition to an oxo or a transfer of O.", "In 47 random cases with a rate, most of them small, a separate search from other random starts gave one over ten times higher in 1 (2%), by 300,000 times, and over ten times lower in 2.", "DFT refines only the potential's lowest saddle for a stage, unless that fails. "], "molecules": {"CrO2Cl2": {"spin": "singlet", "charges_e": ["Cr +0.70"], "dipole_D": 0.34, "symmetry_number": 2}, "HCl": {"spin": "singlet", "reacting_bonds": ["H–Cl 1.28 Å, order 0.99"], "dipole_D": 1.26, "symmetry_number": 1}, "CrO(OH)Cl3": {"spin": "singlet", "reacting_bonds": ["Cr–Cl 2.27 Å, order 0.98", "H–O 0.97 Å, order 0.91"], "charges_e": ["Cr +0.66"], "dipole_D": 1.88, "symmetry_number": 1}}, "the_parted_bond_in_the_product": "H–Cl 2.42 Å, order 0.03", "reaction_enthalpy_at_298_K_kJ_mol": {"ωB97M-V": 93.0, "PW6B95-D3(BJ)": 80.5, "PBE0-D3(BJ)": 79.2, "r²SCAN-D4": 68.9, "CCSD(T)": 103.8, "range": "34.9 kJ/mol, 41% of their mean size", "signs": "agree"}, "of_which_zero_point_kJ_mol": 12.7, "reaction_entropy_at_298_K_J_mol_K": -133.5, "ωB97M-V_reaction_free_energy_at_1_bar_kJ_mol": {"100 °C": 143.0, "200 °C": 156.6, "300 °C": 170.1, "400 °C": 183.4}, "paths": [{"whole_spin": "singlet", "tries": 192, "path": "The lowest found, which DFT didn't confirm whole, so it has no rate. A lower one may exist.", "stages": [{"no_saddle_in_DFT": "The potential has one between the reactants' complex and the product. DFT converged one from it, but its descents didn't reach those minima.", "electronic_energy_of_the_potentials_saddle_over_the_free_reactants_kJ_mol": {"ωB97M-V": 127.0, "PW6B95-D3(BJ)": 110.3, "PBE0-D3(BJ)": 109.0, "r²SCAN-D4": 93.9, "range": "33.1 kJ/mol, 30% of their mean size", "signs": "agree"}}]}], "doubts": ["Some of these results are doubtful; see the notes after them."], "notes_on_the_results": {"doubts": ["CCSD(T) is unsure for CrO(OH)Cl3, whose T1 diagnostic is 0.050.", "CrO(OH)Cl3 also has a triplet, whose energy over the closed shell in kJ/mol is -39 in ωB97M-V, -34 in PW6B95-D3(BJ), -31 in PBE0-D3(BJ), +14 in r²SCAN-D4. Exact exchange favours such states, and the functionals don't all clearly prefer it, so every method's values are for the closed shell."]}, "run_times": ["search over shapes, conformers and spins, with the learned potential OrbMol-v2, 3 runs (2 to 7 atoms): 10 to 26 s each on 4 vCPUs (AMD EPYC).", "ωB97X-D3(BJ) relaxations and vibrations, and single points in four functionals, in PySCF, 5 runs (5 to 7 atoms): 191 to 4,921 s each on 8 vCPUs (AMD EPYC, Intel Xeon).", "ωB97X-D3(BJ) relaxations and vibrations, and single points in four functionals, in PySCF (2 atoms): 8 s on 4 vCPUs (AMD EPYC).", "search for a reaction's path, with the learned potential OrbMol-v2, 2 runs (7 atoms): 110 to 248 s each on 16 vCPUs (AMD EPYC).", "ωB97X-D3(BJ) saddle search and vibrations, and single points in four functionals, in PySCF (7 atoms): 2,285 s on 8 vCPUs (AMD EPYC).", "CCSD(T) in a triple-zeta basis, and MP2 in that and a quadruple-zeta one, in PySCF (5 atoms): 278 s on 8 vCPUs (AMD EPYC).", "CCSD(T) in a triple-zeta basis, and MP2 in that and a quadruple-zeta one, in PySCF (2 atoms): 4 s on 4 vCPUs (AMD EPYC).", "CCSD(T) in a triple-zeta basis, and MP2 in that and a quadruple-zeta one, in PySCF (7 atoms): 712 s on 16 vCPUs (AMD EPYC)."]}